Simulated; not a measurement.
{"series": "On MgCl₂(10-14), one Mg atom takes one PMe₃ after another", "what_changes": "their number", "about": "These values are gathered from the members' own records, and the series may have further members that aren't given here. A pair of members is compared in the methods that have both. The methods disagree on it if two put it in opposite orders, each by more than any stated margin, and it's otherwise too close to tell if one is within that margin. Signs are counted likewise. A percentage is null where the mean size is within the margin. Agreement between methods doesn't show that they're right.", "quantities": [{"quantity": "the energy to take up the last ligand, in eV", "methods_and_checks": ["A model of a step in thermal atomic layer etching. Materials and reagents are varied systematically, so this pair needn't be a known or workable etch. Each value is the energy of its equation's right side less the left, so a large positive one is a very unfavourable step. What isn't in square brackets is a gas. Each gas is the one written molecule, though some would condense or form dimers, as those of Al and Ga do strongly. Plane-wave PAW DFT, with no zero-point terms. Learned potentials proposed the structures, r²SCAN+rVV10 converged them, and any other method is a single point on those. RPBE has no dispersion term, so can put a state that dispersion binds, as it does a large adsorbed molecule, far too high. This sort of step hasn't been checked against measurements on surfaces. With two or more ligands on the atom, one search alone can miss a far lower form. "], "members": [{"member": "1", "note": "[surface] + PMe₃ → [Mg with 1 PMe₃]. PMe₃ is trimethylphosphine.", "r²SCAN+rVV10": -1.11, "HSE06-D3(BJ)": -1.22, "rev-vdW-DF2": -1.01, "RPBE": -0.44, "ωB97M-V": -1.11}, {"member": "2", "note": "[Mg with 1 PMe₃] + PMe₃ → [Mg with 2 PMe₃]. With 2 PMe₃, 1 of the surface's own Cl has gone to a new site, and that state's energy includes this, on which the methods can differ much. PMe₃ is trimethylphosphine. By a learned potential, the surface with 2 PMe₃ on its Mg atom is metastable by about 0.8 eV.", "r²SCAN+rVV10": -0.23, "HSE06-D3(BJ)": -0.36, "rev-vdW-DF2": -0.2, "RPBE": 0.69, "ωB97M-V": -0.28}], "agreement": {"margin": 0.03, "all methods but RPBE": {"on_each_member's_sign": {"agree": 2, "disagree": 0}, "on_each_pair's_order": {"agree": 1, "disagree": 0}}, "all methods": {"on_each_member's_sign": {"agree": 1, "disagree": 1}, "on_each_pair's_order": {"agree": 1, "disagree": 0}}, "HSE06-D3(BJ) against r²SCAN+rVV10": {"on_each_member's_sign": {"agree": 2, "disagree": 0}, "on_each_pair's_order": {"agree": 1, "disagree": 0}, "mean_difference": -0.12, "mean_absolute_difference_as_percent_of_the_mean_size": 17.9, "mean_absolute_difference_in_changes_between_members_as_percent_of_their_mean_size": 2.3}, "rev-vdW-DF2 against r²SCAN+rVV10": {"on_each_member's_sign": {"agree": 2, "disagree": 0}, "on_each_pair's_order": {"agree": 1, "disagree": 0}, "mean_difference": 0.065, "mean_absolute_difference_as_percent_of_the_mean_size": 9.7, "mean_absolute_difference_in_changes_between_members_as_percent_of_their_mean_size": 8.0}, "ωB97M-V against r²SCAN+rVV10": {"on_each_member's_sign": {"agree": 2, "disagree": 0}, "on_each_pair's_order": {"agree": 1, "disagree": 0}, "mean_difference": -0.025, "mean_absolute_difference_as_percent_of_the_mean_size": 3.7, "mean_absolute_difference_in_changes_between_members_as_percent_of_their_mean_size": 5.7}, "RPBE against r²SCAN+rVV10": {"on_each_member's_sign": {"agree": 1, "disagree": 1}, "on_each_pair's_order": {"agree": 1, "disagree": 0}, "mean_difference": 0.795, "mean_absolute_difference_as_percent_of_the_mean_size": 118.7, "mean_absolute_difference_in_changes_between_members_as_percent_of_their_mean_size": 28.4}}}, {"quantity": "the energy for the atom to leave with its ligands, in eV", "methods_and_checks": ["A model of a step in thermal atomic layer etching. Materials and reagents are varied systematically, so this pair needn't be a known or workable etch. Each value is the energy of its equation's right side less the left, so a large positive one is a very unfavourable step. What isn't in square brackets is a gas. Each gas is the one written molecule, though some would condense or form dimers, as those of Al and Ga do strongly. Plane-wave PAW DFT, with no zero-point terms. Learned potentials proposed the structures, r²SCAN+rVV10 converged them, and any other method is a single point on those. RPBE has no dispersion term, so can put a state that dispersion binds, as it does a large adsorbed molecule, far too high. This sort of step hasn't been checked against measurements on surfaces. With two or more ligands on the atom, one search alone can miss a far lower form. "], "members": [{"member": "1", "note": "[Mg with 1 PMe₃] → [vacancy] + MgCl₂(PMe₃).", "r²SCAN+rVV10": 3.3, "HSE06-D3(BJ)": 3.48, "rev-vdW-DF2": 3.02, "RPBE": 1.54, "ωB97M-V": 3.41}, {"member": "2", "note": "[Mg with 2 PMe₃] → [vacancy] + MgCl₂(PMe₃)₂. With 2 PMe₃, 1 of the surface's own Cl has gone to a new site, and that state's energy includes this, on which the methods can differ much. By a learned potential, the surface with 2 PMe₃ on its Mg atom is metastable by about 0.8 eV.", "r²SCAN+rVV10": 2.55, "HSE06-D3(BJ)": 2.82, "rev-vdW-DF2": 2.35, "RPBE": 0.25, "ωB97M-V": 2.77}], "agreement": {"margin": 0.03, "all methods but RPBE": {"on_each_member's_sign": {"agree": 2, "disagree": 0}, "on_each_pair's_order": {"agree": 1, "disagree": 0}}, "all methods": {"on_each_member's_sign": {"agree": 2, "disagree": 0}, "on_each_pair's_order": {"agree": 1, "disagree": 0}}, "HSE06-D3(BJ) against r²SCAN+rVV10": {"on_each_member's_sign": {"agree": 2, "disagree": 0}, "on_each_pair's_order": {"agree": 1, "disagree": 0}, "mean_difference": 0.225, "mean_absolute_difference_as_percent_of_the_mean_size": 7.7, "mean_absolute_difference_in_changes_between_members_as_percent_of_their_mean_size": 12.0}, "rev-vdW-DF2 against r²SCAN+rVV10": {"on_each_member's_sign": {"agree": 2, "disagree": 0}, "on_each_pair's_order": {"agree": 1, "disagree": 0}, "mean_difference": -0.24, "mean_absolute_difference_as_percent_of_the_mean_size": 8.2, "mean_absolute_difference_in_changes_between_members_as_percent_of_their_mean_size": 10.7}, "ωB97M-V against r²SCAN+rVV10": {"on_each_member's_sign": {"agree": 2, "disagree": 0}, "on_each_pair's_order": {"agree": 1, "disagree": 0}, "mean_difference": 0.165, "mean_absolute_difference_as_percent_of_the_mean_size": 5.6, "mean_absolute_difference_in_changes_between_members_as_percent_of_their_mean_size": 14.7}, "RPBE against r²SCAN+rVV10": {"on_each_member's_sign": {"agree": 2, "disagree": 0}, "on_each_pair's_order": {"agree": 1, "disagree": 0}, "mean_difference": -2.03, "mean_absolute_difference_as_percent_of_the_mean_size": 69.4, "mean_absolute_difference_in_changes_between_members_as_percent_of_their_mean_size": 72.0}}}, {"quantity": "the energy of the whole removal from this site, in eV", "methods_and_checks": ["A model of a step in thermal atomic layer etching. Materials and reagents are varied systematically, so this pair needn't be a known or workable etch. Each value is the energy of its equation's right side less the left, so a large positive one is a very unfavourable step. What isn't in square brackets is a gas. Each gas is the one written molecule, though some would condense or form dimers, as those of Al and Ga do strongly. Plane-wave PAW DFT, with no zero-point terms. Learned potentials proposed the structures, r²SCAN+rVV10 converged them, and any other method is a single point on those. RPBE has no dispersion term, so can put a state that dispersion binds, as it does a large adsorbed molecule, far too high. This sort of step hasn't been checked against measurements on surfaces. With two or more ligands on the atom, one search alone can miss a far lower form. "], "members": [{"member": "1", "note": "[surface] + PMe₃ → [vacancy] + MgCl₂(PMe₃).", "r²SCAN+rVV10": 2.19, "HSE06-D3(BJ)": 2.25, "rev-vdW-DF2": 2.01, "RPBE": 1.1, "ωB97M-V": 2.3}, {"member": "2", "note": "[surface] + 2 PMe₃ → [vacancy] + MgCl₂(PMe₃)₂.", "r²SCAN+rVV10": 1.21, "HSE06-D3(BJ)": 1.23, "rev-vdW-DF2": 1.14, "RPBE": 0.5, "ωB97M-V": 1.38}], "agreement": {"margin": 0.03, "all methods but RPBE": {"on_each_member's_sign": {"agree": 2, "disagree": 0}, "on_each_pair's_order": {"agree": 1, "disagree": 0}}, "all methods": {"on_each_member's_sign": {"agree": 2, "disagree": 0}, "on_each_pair's_order": {"agree": 1, "disagree": 0}}, "HSE06-D3(BJ) against r²SCAN+rVV10": {"on_each_member's_sign": {"agree": 2, "disagree": 0}, "on_each_pair's_order": {"agree": 1, "disagree": 0}, "mean_difference": 0.04, "mean_absolute_difference_as_percent_of_the_mean_size": 2.4, "mean_absolute_difference_in_changes_between_members_as_percent_of_their_mean_size": 4.1}, "rev-vdW-DF2 against r²SCAN+rVV10": {"on_each_member's_sign": {"agree": 2, "disagree": 0}, "on_each_pair's_order": {"agree": 1, "disagree": 0}, "mean_difference": -0.125, "mean_absolute_difference_as_percent_of_the_mean_size": 7.4, "mean_absolute_difference_in_changes_between_members_as_percent_of_their_mean_size": 11.2}, "ωB97M-V against r²SCAN+rVV10": {"on_each_member's_sign": {"agree": 2, "disagree": 0}, "on_each_pair's_order": {"agree": 1, "disagree": 0}, "mean_difference": 0.14, "mean_absolute_difference_as_percent_of_the_mean_size": 8.2, "mean_absolute_difference_in_changes_between_members_as_percent_of_their_mean_size": 6.1}, "RPBE against r²SCAN+rVV10": {"on_each_member's_sign": {"agree": 2, "disagree": 0}, "on_each_pair's_order": {"agree": 1, "disagree": 0}, "mean_difference": -0.9, "mean_absolute_difference_as_percent_of_the_mean_size": 52.9, "mean_absolute_difference_in_changes_between_members_as_percent_of_their_mean_size": 38.8}}}, {"quantity": "the energy of the whole removal from the bulk crystal, in eV", "methods_and_checks": ["A model of a step in thermal atomic layer etching. Materials and reagents are varied systematically, so this pair needn't be a known or workable etch. Each value is the energy of its equation's right side less the left, so a large positive one is a very unfavourable step. What isn't in square brackets is a gas. Each gas is the one written molecule, though some would condense or form dimers, as those of Al and Ga do strongly. Plane-wave PAW DFT, with no zero-point terms. Learned potentials proposed the structures, r²SCAN+rVV10 converged them, and any other method is a single point on those. RPBE has no dispersion term, so can put a state that dispersion binds, as it does a large adsorbed molecule, far too high. This sort of step hasn't been checked against measurements on surfaces. With two or more ligands on the atom, one search alone can miss a far lower form. "], "members": [{"member": "1", "note": "[Mg's share of the crystal] + PMe₃ → MgCl₂(PMe₃).", "r²SCAN+rVV10": 1.52, "HSE06-D3(BJ)": 1.56, "rev-vdW-DF2": 1.36, "RPBE": 0.64, "ωB97M-V": 1.61}, {"member": "2", "note": "[Mg's share of the crystal] + 2 PMe₃ → MgCl₂(PMe₃)₂.", "r²SCAN+rVV10": 0.53, "HSE06-D3(BJ)": 0.53, "rev-vdW-DF2": 0.48, "RPBE": 0.04, "ωB97M-V": 0.69}], "agreement": {"margin": 0.03, "all methods but RPBE": {"on_each_member's_sign": {"agree": 2, "disagree": 0}, "on_each_pair's_order": {"agree": 1, "disagree": 0}}, "all methods": {"on_each_member's_sign": {"agree": 2, "disagree": 0}, "on_each_pair's_order": {"agree": 1, "disagree": 0}}, "HSE06-D3(BJ) against r²SCAN+rVV10": {"on_each_member's_sign": {"agree": 2, "disagree": 0}, "on_each_pair's_order": {"agree": 1, "disagree": 0}, "mean_difference": 0.02, "mean_absolute_difference_as_percent_of_the_mean_size": 2.0, "mean_absolute_difference_in_changes_between_members_as_percent_of_their_mean_size": 4.0}, "rev-vdW-DF2 against r²SCAN+rVV10": {"on_each_member's_sign": {"agree": 2, "disagree": 0}, "on_each_pair's_order": {"agree": 1, "disagree": 0}, "mean_difference": -0.105, "mean_absolute_difference_as_percent_of_the_mean_size": 10.2, "mean_absolute_difference_in_changes_between_members_as_percent_of_their_mean_size": 11.1}, "ωB97M-V against r²SCAN+rVV10": {"on_each_member's_sign": {"agree": 2, "disagree": 0}, "on_each_pair's_order": {"agree": 1, "disagree": 0}, "mean_difference": 0.125, "mean_absolute_difference_as_percent_of_the_mean_size": 12.2, "mean_absolute_difference_in_changes_between_members_as_percent_of_their_mean_size": 7.1}, "RPBE against r²SCAN+rVV10": {"on_each_member's_sign": {"agree": 2, "disagree": 0}, "on_each_pair's_order": {"agree": 1, "disagree": 0}, "mean_difference": -0.685, "mean_absolute_difference_as_percent_of_the_mean_size": 66.8, "mean_absolute_difference_in_changes_between_members_as_percent_of_their_mean_size": 39.4}}}]}